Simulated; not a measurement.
{"material": "Pm-3m PrB₆(111) on Fd-3m MgAl₂O₄(111)", "family": "metals on semiconductors and insulators", "design": {"substrate": "MgAl2O4", "film": "PrB6", "fit": 1}, "method": "One abrupt interface between two stoichiometric slabs in vacuum, at 0 K, with the film strained to the substrate. Indices are on the axes of each space group's standard setting. Each crystal was relaxed beforehand in r²SCAN+rVV10 in VASP. The learned potential PET-MAD ranked its faces and endings, and with D3 chose the arrangement, and but for magnetic metals and some other magnets set the film's thinning and inner displacements and each slab's far face, which DFT holds as they are. r²SCAN+rVV10 in our DFT code (PAW, 480 eV, dipole correction) relaxed up to 6 Å on each side of the interface, and the same atoms of each slab alone, for up to three pairs of endings. The values are those of the pair with the highest work of separation less the cost of its two cuts, which is the potential's less what the bare slabs gain in DFT. Band edges are those of the unstrained bulk crystals in HSE06, plus any spin–orbit shift from r²SCAN in VASP, lined up by the atoms' potentials in each slab's middle, and followed to the interface along any field there.", "check_against_measurements": {"summary": "The barriers were compared with published measurements on 249 pairs, whatever face was measured and with a pair's two barriers related by its measured gap, and were 0.45 eV off for electrons and 0.53 for holes (root mean square), with the largest misses on wide gaps. Their differences between two substrates under one metal beat predicting none, though for electrons only narrowly without the gaps of over 5 eV, but those between two metals on one substrate didn't: they were 0.44 eV off against 0.38, though 70% of those measured at 0.2 eV or more had the right sign. The works were compared with those of 62 pairs, mostly from liquid drops on ceramics or glass and then raised by 28% (the median by which the solid metals' calculated surface energies exceed their liquids' measured surface tensions), and were 0.76 J/m² too high on average, most of all on nitrides, SiC and diamond, and their differences were worse than predicting none (1.04 against 0.54 J/m²). The dipole is unchecked. Where two metals' barriers were calculated to differ by 0.65 eV or more, the measured difference was typically a third of that, so a ranking of metals is the calculation's, and may not hold in real contacts. The 25 electron barriers that were calculated at 0.6 eV or less, with 1.5 eV or more for holes, were 0.5 eV too low on average. About a fifth of the library was added after this comparison: most of its magnets, ordered alloys and semimetals, every crystal of over 24 atoms, and those with Pr, Nd or a noble gas. Eleven electron barriers with those metals, seven of them Cr's, were then 0.77 eV off, or 0.43 without Cr on BN, which was 2.2 eV too low. Three more were stopped unfinished.", "properties": {"electron barrier": {"bar": "missed, with an error in a change of substrate of 0.63 eV, against a bar of 0.40 and 1.31 for predicting no change", "least_change_taken_as_resolved": "0.65 eV"}, "hole barrier": {"bar": "missed, with an error in a change of substrate of 0.80 eV, against a bar of 0.40 and 1.71 for predicting no change", "least_change_taken_as_resolved": "0.8 eV"}}, "failed": {"a barrier's change between two metals on one substrate": "an error of 0.44 eV, against a bar of 0.40 and 0.38 for predicting no change", "work of separation": "an error in a change of 1.04 J/m², against a bar of 0.45 and 0.54 for predicting no change"}}, "known_limit": "Against measurements of liquid metals on crystals with a gap, this method's works of separation did worse than predicting no change. They are those of ideal, clean faces, and can be many times the measured ones, above all on diamond, SiC and nitrides. Our DFT code often warns that a k-mesh, which is shifted off Γ, lacks the crystal's symmetry. For 107 bulk crystals with that warning, the HSE06 gaps were within 0.1 eV of VASP's. Its effect on the slabs is untested.", "warnings": ["The 4f electrons of Pr are held in the core, as for a trivalent atom, by pslibrary's PAW files with an added f projector that was set by agreement with VASP.", "Nothing tests how far the two crystals would react in time, or whether this interface could be grown. Other faces, endings or oxygen contents can give very different values."], "caution": "Some of these results are doubtful; see the notes after them.", "substrate": {"formula": "MgAl2O4", "space_group": "Fd-3m", "lattice_lengths_A": [8.062, 8.062, 8.062], "face": "(111)", "cells_in_the_ending": 2, "outer_planes_before_relaxing": "Al, Mg₂ at 0.6 Å, O₈ at 1.3 Å, Al₆ at 2.3 Å", "on_the_relaxed_bare_face": "each element's outermost atom lies at a depth of 0.0 Å for Al, 0.3 Å for Mg and 0.6 Å for O", "hse06_gap_eV": 7.27, "r2scan_rvv10_gap_without_spin_orbit_coupling_eV": 6.22, "spin_orbit_coupling_included": false, "bare_ionisation_energy_eV": 5.28, "bare_electron_affinity_eV": -1.99}, "film": {"formula": "PrB6", "space_group": "Pm-3m", "lattice_lengths_A": [4.135, 4.135, 4.135], "face": "(111)", "cells_in_the_ending": 1, "outer_planes_before_relaxing": "B₃, Pr at 0.5 Å, B₃ at 1.0 Å, B₃ at 2.4 Å", "on_the_relaxed_bare_face": "each element's outermost atom lies at a depth of 0.0 Å for B and 0.5 Å for Pr", "note": "The lattice lengths are the unstrained crystal's, and the bare levels the strained film's.", "bare_work_function_eV": 4.09}, "fit": "2 cells of PrB₆(111) on 2 of MgAl₂O₄(111), with [10-1] along [1-10], in 56.3 Å² and 182 atoms; the film is strained by −2.5% and −2.5% in the plane and +1.9% along its normal", "values": {"electron_barrier_eV": 2.12, "hole_barrier_eV": 5.15, "work_of_separation_J_per_m2": 2.37, "shortest_distance_across_A": 1.59, "interface_dipole_eV": 3.97}, "standard_errors": {"electron_barrier_eV": 0.29, "hole_barrier_eV": 0.29, "interface_dipole_eV": 0.29}, "definitions": {"electron_barrier_eV": "The substrate's conduction edge less the Fermi level.", "hole_barrier_eV": "The Fermi level less the substrate's valence edge.", "work_of_separation_J_per_m2": "The energy to part the interface into two relaxed slabs, with the film still strained.", "shortest_distance_across_A": "The shortest distance between an atom of the substrate and one of the film.", "interface_dipole_eV": "How far joining raises the film's levels against the substrate's, from where a common vacuum level puts them.", "standard_errors": "Rough allowances for tied endings, a field in a slab, charge in r²SCAN's bands or a semimetal's gap on the k-mesh. They aren't statistical, and leave out the method's own error."}, "search": ["the learned potential PET-MAD, with D3's dispersion, relaxed 32 placings, and has a work of separation of 2.47 J/m² for this one", "MgAl₂O₄(111) is made neutral by a partly filled outer plane, and ends, before relaxing and in 2 cells of its face, in Al, Mg₂ at 0.6 Å, O₈ at 1.3 Å, Al₆ at 2.3 Å", "PrB₆ ends, before relaxing and in one cell of its face, in B₃, Pr at 0.5 Å, B₃ at 1.0 Å, B₃ at 2.4 Å", "the potential has no spin, and was given La in place of Pr"], "other_endings": [], "bonding": "shortest distance across 1.59 Å (B–O, the film's atom first); contacts within 1.17 times their covalent radii and 0.7 Å of both atoms' shortest: B–O 5.3 per nm² at 1.59 Å, B–Al 5.3 per nm² at 2.05–2.07 Å, B–Mg 10.7 per nm² at 2.47–2.60 Å, Pr–O 3.6 per nm² at 2.57–2.78 Å", "structure": {"cell_A": [[-2.85, 4.937, 0.0], [-8.551, -4.937, 0.0], [0.0, 0.0, 43.2]], "symbols": "Al Mg Mg O O O O O O O O Al Al Al Al Al Al O O O O O O O O Mg Mg Al Al Mg Mg O O O O O O O O Al Al Al Al Al Al O O O O O O O O Mg Mg Al Al Mg Mg O O O O O O O O Al Al Al Al Al Al O O O O O O O O Mg Mg Al Al Mg Mg O O O O O O O O Al Al Al Al Al Al O O O O O O O O Mg Mg Al B B B Pr B B B B B B Pr B B B B B B Pr B B B B B B Pr B B B B B B Pr B B B B B B Pr B B B B B B Pr B B B B B B Pr B B B B B B Pr B B B B B B Pr B B B", "substrate_atoms": 112, "positions_from_the_learned_potential_A": [[-5.71, 3.28, 6.66], [-8.65, 1.59, 7.04], [-2.75, 1.71, 7.11], [-7.18, -2.41, 7.74], [-4.18, -2.41, 7.46], [-8.53, -0.07, 7.74], [-4.41, 2.51, 7.45], [-9.87, -2.41, 7.78], [-2.88, -0.14, 7.44], [-2.87, 4.93, 7.77], [-5.69, 0.01, 7.77], [-4.37, -0.79, 8.75], [-4.16, 4.18, 8.77], [-5.72, 1.55, 8.75], [-9.93, -0.8, 8.64], [-7.17, -0.85, 8.61], [-8.51, -3.26, 8.64], [-2.85, -1.64, 9.53], [-8.52, -1.63, 9.72], [-6.94, 0.78, 9.88], [-7.32, -4.22, 9.87], [-5.65, -1.46, 9.88], [-1.31, 0.7, 9.87], [-4.38, 0.76, 9.82], [-2.9, 3.45, 9.87], [-8.59, 1.62, 10.45], [-2.81, 1.67, 10.5], [-8.54, -4.93, 11.05], [-5.72, -0.01, 11.07], [-5.7, 3.29, 11.56], [-8.55, -1.65, 11.61], [-4.43, -0.73, 12.29], [-1.27, -0.73, 12.29], [-5.7, 1.47, 12.29], [-10.13, -0.73, 12.29], [-6.97, -0.73, 12.29], [-8.55, -3.47, 12.29], [-5.7, -3.29, 12.42], [-2.85, 1.65, 12.42], [-1.43, 0.82, 13.39], [-7.13, -4.11, 13.39], [-2.85, 3.29, 13.39], [-7.13, 0.82, 13.39], [-4.28, 0.82, 13.39], [-5.7, -1.65, 13.39], [-0.0, -0.0, 14.37], [-5.7, -0.0, 14.37], [-4.12, 2.38, 14.49], [-4.43, -2.56, 14.49], [-2.85, 0.18, 14.49], [-6.97, -2.56, 14.49], [-1.58, 2.38, 14.49], [-8.55, 0.18, 14.49], [-2.85, -1.65, 15.14], [-8.55, -1.65, 15.14], [-5.7, -3.29, 15.72], [-2.85, 1.65, 15.72], [-0.0, -0.0, 16.3], [-5.7, -0.0, 16.3], [-1.58, 0.91, 16.95], [-6.97, -4.03, 16.95], [-2.85, 3.11, 16.95], [-7.28, 0.91, 16.95], [-4.12, 0.91, 16.95], [-5.7, -1.82, 16.95], [-2.85, -1.65, 17.07], [-8.55, -1.65, 17.07], [-7.13, -2.47, 18.05], [-4.28, -2.47, 18.05], [-8.55, 0.0, 18.05], [-4.28, 2.47, 18.05], [-1.43, 2.47, 18.05], [-2.85, -0.0, 18.05], [-5.7, -3.29, 19.02], [-2.85, 1.65, 19.02], [-9.82, -0.91, 19.15], [-1.58, -0.91, 19.15], [-8.55, -3.11, 19.15], [-4.12, -0.91, 19.15], [-7.28, -0.91, 19.15], [-5.7, 1.82, 19.15], [-11.4, 0.0, 19.86], [-5.7, -0.0, 19.68], [-2.82, -1.63, 20.32], [-8.59, -1.67, 20.36], [-8.57, 1.64, 20.94], [-2.84, 1.65, 20.95], [-7.33, -2.43, 21.59], [-4.1, -2.37, 21.49], [-8.62, -0.2, 21.59], [-4.4, 2.6, 21.59], [-9.85, -2.4, 21.7], [-2.79, -0.17, 21.59], [-11.4, 0.0, 21.88], [-5.71, -0.01, 21.6], [-4.24, -0.84, 22.53], [-1.44, -0.83, 22.81], [-5.7, 1.69, 22.53], [-9.97, -0.84, 22.83], [-7.17, -0.85, 22.54], [-8.56, -3.28, 22.84], [-2.89, -1.67, 23.68], [-8.51, -1.62, 23.74], [-7.02, 0.77, 23.56], [-7.2, -4.16, 23.97], [-5.7, -1.53, 23.57], [-1.33, 0.76, 23.96], [-4.41, 0.75, 23.57], [-2.86, 3.41, 23.96], [-8.42, 1.72, 24.59], [-2.99, 1.56, 24.6], [-5.72, -0.01, 24.49], [-7.76, -2.12, 36.54], [-6.51, 2.82, 36.54], [-8.57, -0.74, 36.54], [-5.72, -0.01, 36.11], [-6.56, -2.81, 35.74], [-7.72, 2.12, 35.73], [-8.56, 0.66, 35.73], [-7.71, 1.14, 34.26], [-9.42, 1.14, 34.26], [-5.71, -2.31, 34.26], [-8.56, -1.66, 33.74], [-6.58, 0.49, 33.25], [-4.85, 0.49, 33.24], [-5.72, -1.01, 33.25], [-4.85, -0.51, 31.8], [-6.58, -0.51, 31.8], [-5.72, 0.99, 31.8], [-8.57, 1.64, 31.28], [-3.72, -1.15, 30.76], [-7.71, -1.16, 30.79], [-5.7, 2.29, 30.76], [-7.73, -2.16, 29.36], [-3.74, -2.16, 29.33], [-8.59, -0.68, 29.36], [-5.73, -0.03, 28.95], [-6.68, -2.87, 28.33], [-7.8, 2.08, 28.4], [-8.68, 0.59, 28.33], [-7.79, 1.12, 26.96], [-9.54, 1.08, 26.81], [-5.78, -2.37, 26.96], [-8.53, -1.63, 26.3], [-6.5, 0.47, 26.34], [-4.89, 0.47, 26.33], [-5.69, -0.93, 26.34], [-4.91, 2.82, 36.54], [-9.36, -2.12, 36.54], [-2.86, -0.74, 36.54], [-2.87, 4.93, 36.11], [-3.71, 2.12, 35.74], [-2.02, 2.12, 35.73], [-2.86, 0.66, 35.73], [-2.01, 1.14, 34.26], [-3.72, 1.14, 34.26], [-2.86, 2.62, 34.26], [-5.71, 3.28, 33.74], [-0.88, 0.49, 33.25], [-10.55, 0.49, 33.24], [-2.87, 3.93, 33.25], [-10.55, -0.51, 31.8], [-3.73, 4.43, 31.8], [-8.57, -3.95, 31.8], [-2.87, 1.64, 31.28], [-9.44, -1.17, 30.79], [-4.84, 3.78, 30.76], [-8.58, -2.66, 30.79], [-4.82, 2.79, 29.3], [-9.42, -2.15, 29.33], [-2.84, -0.64, 29.3], [-2.86, 4.93, 28.94], [-3.62, 2.22, 28.26], [-1.9, 2.19, 28.21], [-2.74, 0.69, 28.26], [-1.88, 1.15, 26.75], [-3.61, 1.21, 26.88], [-2.8, 2.74, 26.75], [-5.72, 3.28, 26.39], [-0.88, 0.52, 25.45], [-7.67, -4.42, 25.46], [-2.84, 3.92, 25.45]], "relaxed_positions_A": [[-5.71, 3.28, 6.66], [-8.65, 1.59, 7.04], [-2.75, 1.71, 7.11], [-7.18, -2.41, 7.74], [-4.18, -2.41, 7.46], [-8.53, -0.07, 7.74], [-4.41, 2.51, 7.45], [-9.87, -2.41, 7.78], [-2.88, -0.14, 7.44], [-2.87, 4.93, 7.77], [-5.69, 0.01, 7.77], [-4.37, -0.79, 8.75], [-4.16, 4.18, 8.77], [-5.72, 1.55, 8.75], [-9.93, -0.8, 8.64], [-7.17, -0.85, 8.61], [-8.51, -3.26, 8.64], [-2.85, -1.64, 9.53], [-8.52, -1.63, 9.72], [-6.94, 0.78, 9.88], [-7.32, -4.22, 9.87], [-5.65, -1.46, 9.88], [-1.31, 0.7, 9.87], [-4.38, 0.76, 9.82], [-2.9, 3.45, 9.87], [-8.59, 1.62, 10.45], [-2.81, 1.67, 10.5], [-8.54, -4.93, 11.05], [-5.72, -0.01, 11.07], [-5.7, 3.29, 11.56], [-8.55, -1.65, 11.61], [-4.43, -0.73, 12.29], [-1.27, -0.73, 12.29], [-5.7, 1.47, 12.29], [-10.13, -0.73, 12.29], [-6.97, -0.73, 12.29], [-8.55, -3.47, 12.29], [-5.7, -3.29, 12.42], [-2.85, 1.65, 12.42], [-1.43, 0.82, 13.39], [-7.13, -4.11, 13.39], [-2.85, 3.29, 13.39], [-7.13, 0.82, 13.39], [-4.28, 0.82, 13.39], [-5.7, -1.65, 13.39], [0.0, 0.0, 14.37], [-5.7, 0.0, 14.37], [-4.12, 2.38, 14.49], [-4.43, -2.56, 14.49], [-2.85, 0.18, 14.49], [-6.97, -2.56, 14.49], [-1.58, 2.38, 14.49], [-8.55, 0.18, 14.49], [-2.85, -1.65, 15.14], [-8.55, -1.65, 15.14], [-5.7, -3.29, 15.72], [-2.85, 1.65, 15.72], [0.0, 0.0, 16.3], [-5.7, 0.0, 16.3], [-1.58, 0.91, 16.95], [-6.97, -4.03, 16.95], [-2.85, 3.11, 16.95], [-7.28, 0.91, 16.95], [-4.12, 0.91, 16.95], [-5.7, -1.82, 16.95], [-2.85, -1.65, 17.07], [-8.55, -1.65, 17.07], [-7.13, -2.47, 18.05], [-4.28, -2.47, 18.05], [-8.55, 0.0, 18.05], [-4.28, 2.47, 18.05], [-1.43, 2.47, 18.05], [-2.85, 0.0, 18.05], [-5.7, -3.29, 19.02], [-2.85, 1.65, 19.02], [-9.82, -0.91, 19.15], [-1.58, -0.91, 19.15], [-8.55, -3.11, 19.15], [-4.12, -0.91, 19.15], [-7.28, -0.91, 19.15], [-5.7, 1.82, 19.15], [-11.4, 0.0, 19.87], [-5.7, -0.0, 19.68], [-2.81, -1.62, 20.32], [-8.6, -1.67, 20.37], [-8.57, 1.63, 20.95], [-2.84, 1.65, 20.96], [-7.34, -2.43, 21.61], [-4.1, -2.37, 21.49], [-8.62, -0.2, 21.61], [-4.4, 2.6, 21.59], [-9.85, -2.4, 21.72], [-2.79, -0.17, 21.59], [-11.4, 0.0, 21.91], [-5.71, -0.01, 21.6], [-4.24, -0.84, 22.53], [-1.44, -0.83, 22.83], [-5.7, 1.69, 22.53], [-9.97, -0.84, 22.86], [-7.18, -0.85, 22.55], [-8.56, -3.28, 22.86], [-2.89, -1.67, 23.7], [-8.52, -1.63, 23.79], [-7.02, 0.76, 23.56], [-7.2, -4.16, 23.99], [-5.7, -1.53, 23.56], [-1.33, 0.75, 23.98], [-4.41, 0.74, 23.56], [-2.86, 3.41, 23.98], [-8.41, 1.73, 24.57], [-3.0, 1.56, 24.57], [-5.72, -0.01, 24.49], [-7.75, -2.1, 36.58], [-6.49, 2.83, 36.58], [-8.55, -0.72, 36.58], [-5.7, 0.0, 36.15], [-6.54, -2.8, 35.78], [-7.7, 2.14, 35.78], [-8.55, 0.67, 35.77], [-7.69, 1.15, 34.3], [-9.4, 1.15, 34.3], [-5.7, -2.3, 34.3], [-8.54, -1.64, 33.78], [-6.56, 0.5, 33.29], [-4.83, 0.5, 33.29], [-5.7, -1.0, 33.29], [-4.83, -0.5, 31.84], [-6.56, -0.5, 31.84], [-5.7, 1.0, 31.84], [-8.55, 1.65, 31.32], [-3.71, -1.13, 30.79], [-7.68, -1.14, 30.83], [-5.69, 2.29, 30.79], [-7.7, -2.15, 29.4], [-3.73, -2.16, 29.36], [-8.56, -0.66, 29.4], [-5.7, 0.0, 28.9], [-6.67, -2.86, 28.36], [-7.76, 2.1, 28.42], [-8.66, 0.59, 28.36], [-7.77, 1.12, 26.99], [-9.52, 1.08, 26.83], [-5.77, -2.35, 26.99], [-8.55, -1.65, 26.36], [-6.5, 0.47, 26.32], [-4.88, 0.47, 26.32], [-5.69, -0.93, 26.32], [-4.9, 2.84, 36.58], [-9.34, -2.11, 36.58], [-2.85, -0.72, 36.58], [-2.85, 4.94, 36.15], [-3.69, 2.14, 35.78], [-2.0, 2.14, 35.78], [-2.85, 0.67, 35.77], [-1.99, 1.15, 34.3], [-3.7, 1.15, 34.3], [-2.85, 2.64, 34.3], [-5.69, 3.29, 33.78], [-0.86, 0.5, 33.29], [-10.53, 0.5, 33.29], [-2.85, 3.94, 33.29], [-10.53, -0.5, 31.84], [-3.71, 4.44, 31.84], [-8.55, -3.94, 31.84], [-2.85, 1.65, 31.32], [-9.43, -1.15, 30.82], [-4.82, 3.8, 30.8], [-8.56, -2.65, 30.82], [-4.8, 2.8, 29.35], [-9.42, -2.15, 29.39], [-2.83, -0.62, 29.35], [-2.84, 4.94, 28.96], [-3.63, 2.22, 28.31], [-1.88, 2.21, 28.24], [-2.74, 0.69, 28.31], [-1.88, 1.16, 26.78], [-3.63, 1.2, 26.93], [-2.79, 2.73, 26.78], [-5.68, 3.31, 26.48], [-0.88, 0.51, 25.49], [-7.67, -4.43, 25.49], [-2.85, 3.92, 25.49]], "largest_force_eV_per_A": 0.055}, "notes_on_the_results": {"warnings": ["The slab of MgAl₂O₄ carries a field, by which its levels are put 1.95 eV lower at the interface than in its middle. The values are less sure for that.", "Alone, the slab of MgAl₂O₄ has states deep in its gap, as a face that isn't fully reconstructed does. Its bare levels, the dipole and the work may therefore be far from a real surface's, and so may the line-up where the crystals hardly bond."]}, "run_times": ["structure search with the learned potential PET-MAD and D3 (182 atoms): 641 s on 16 vCPUs (AMD EPYC).", "r²SCAN+rVV10 potentials and edges of a bulk crystal in our DFT code (14 atoms): 4 s on 16 vCPUs (AMD EPYC).", "HSE06 band edges of a bulk crystal in our DFT code (14 atoms): 11 s on 16 vCPUs (Intel Xeon).", "r²SCAN+rVV10 relaxation of a slab in our DFT code, 3 runs (70 to 182 atoms): 93 to 406 s each on 16 vCPUs (AMD EPYC, Intel Xeon).", "r²SCAN+rVV10 single point of a slab in our DFT code, 3 runs (70 to 182 atoms): 33 to 416 s each on 16 vCPUs (AMD EPYC)."]}